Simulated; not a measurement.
{"material": "R3c LiNbO₃(11-20) on P6₃/mmc LiO(11-20)", "family": "junctions of semiconductors and insulators", "design": {"substrate": "LiO", "film": "LiNbO3", "fit": 1}, "method": "One abrupt interface between two stoichiometric slabs in vacuum, at 0 K, with the film strained to the substrate. Indices are on the axes of each space group's standard setting. Each crystal was relaxed beforehand in r²SCAN+rVV10 in VASP. The learned potential PET-MAD ranked its faces and endings, and with D3 chose the arrangement, and but for magnetic metals and some other magnets set the film's thinning and inner displacements and each slab's far face, which DFT holds as they are. r²SCAN+rVV10 in our DFT code (PAW, 480 eV, dipole correction) relaxed up to 6 Å on each side of the interface, and the same atoms of each slab alone, for up to three pairs of endings. The values are those of the pair with the highest work of separation less the cost of its two cuts, which is the potential's less what the bare slabs gain in DFT. Band edges are those of the unstrained bulk crystals in HSE06, plus any spin–orbit shift from r²SCAN in VASP, lined up by the atoms' potentials in each slab's middle, and followed to the interface along any field there.", "check_against_measurements": {"summary": "The valence offsets were compared with published measurements on 103 pairs, whatever face was measured, and the conduction offsets on 40, many of them derived from measured gaps. They were 0.91 and 0.93 eV off (root mean square). Half of the valence offsets were within 0.38 eV, but 19 missed by over 1 eV, and the worst by 3.9 eV. Sorted afterwards, those with a face that is said to be made neutral by a partly filled plane, or with a warning of a field, did no better than predicting no change, and those with a gap of over 6 eV were about 1.2 eV off. The work and the dipole are unchecked. About a fifth of the library was added after this comparison: most of its magnets, ordered alloys and semimetals, every crystal of over 24 atoms, and those with Pr, Nd or a noble gas.", "properties": {"valence offset": {"bar": "missed, with a mean error in a change of 0.92 eV, against a bar of 0.35 and 1.76 for predicting no change", "least_change_taken_as_resolved": "0.95 eV"}, "conduction offset": {"bar": "missed, with a mean error in a change of 0.70 eV, against a bar of 0.35 and 1.42 for predicting no change", "least_change_taken_as_resolved": "0.95 eV"}}}, "known_limit": "Our DFT code often warns that a k-mesh, which is shifted off Γ, lacks the crystal's symmetry. For 107 bulk crystals with that warning, the HSE06 gaps were within 0.1 eV of VASP's. Its effect on the slabs is untested.", "warnings": ["Nothing tests how far the two crystals would react in time, or whether this interface could be grown. Other faces, endings or oxygen contents can give very different values."], "caution": "Some of these results are doubtful; see the notes after them.", "substrate": {"formula": "LiO", "space_group": "P6_3/mmc", "lattice_lengths_A": [3.1, 3.1, 7.562], "face": "(11-20)", "cells_in_the_ending": 1, "outer_planes_before_relaxing": "Li₄O₄, Li₄O₄ at 1.6 Å", "on_the_relaxed_bare_face": "each element's outermost atom lies at a depth of 0.0 Å for Li and 0.1 Å for O", "hse06_gap_eV": 4.36, "r2scan_rvv10_gap_without_spin_orbit_coupling_eV": 2.72, "spin_orbit_coupling_included": false, "bare_ionisation_energy_eV": 6.09, "bare_electron_affinity_eV": 1.73}, "film": {"formula": "LiNbO3", "space_group": "R3c", "lattice_lengths_A": [5.112, 5.112, 13.817], "face": "(11-20)", "cells_in_the_ending": 1, "outer_planes_before_relaxing": "O, O at 0.7 Å, O at 1.0 Å, Li₂Nb₂ at 1.7 Å (the cut goes through a plane of O₃, and leaves it partly filled, with O)", "on_the_relaxed_bare_face": "each element's outermost atom lies at a depth of 0.0 Å for O, 0.8 Å for Li and 0.9 Å for Nb", "note": "The lattice lengths are the unstrained crystal's, and the bare levels the strained film's.", "hse06_gap_eV": 5.04, "r2scan_rvv10_gap_without_spin_orbit_coupling_eV": 4.02, "spin_orbit_coupling_included": true, "bare_ionisation_energy_eV": 8.61, "bare_electron_affinity_eV": 3.57}, "fit": "1 cell of LiNbO₃(11-20) on 1 of LiO(11-20), with [1-10-1] along [1-100], in 40.6 Å² and 168 atoms; the film is strained by +4.8% and −4.9% in the plane and +0.5% along its normal", "values": {"valence_offset_eV": -1.06, "conduction_offset_eV": -0.39, "work_of_separation_J_per_m2": 1.48, "shortest_distance_across_A": 1.74, "interface_dipole_eV": 1.46, "alignment": "staggered (type II), with the lower conduction edge in LiNbO₃ and the higher valence edge in LiO"}, "standard_errors": {"work_of_separation_J_per_m2": 0.04, "valence_offset_eV": 0.06, "conduction_offset_eV": 0.06, "interface_dipole_eV": 0.09, "shortest_distance_across_A": 0.01}, "definitions": {"valence_offset_eV": "The film's valence edge less the substrate's.", "conduction_offset_eV": "The film's conduction edge less the substrate's.", "work_of_separation_J_per_m2": "The energy to part the interface into two relaxed slabs, with the film still strained.", "shortest_distance_across_A": "The shortest distance between an atom of the substrate and one of the film.", "interface_dipole_eV": "How far joining raises the film's levels against the substrate's, from where a common vacuum level puts them.", "standard_errors": "Rough allowances for tied endings, a field in a slab, charge in r²SCAN's bands or a semimetal's gap on the k-mesh. They aren't statistical, and leave out the method's own error."}, "search": ["the learned potential PET-MAD, with D3's dispersion, relaxed 32 placings of 2 pairs of endings, and has a work of separation of 1.51 J/m² for this one", "LiO ends, before relaxing and in one cell of its face, in Li₄O₄, Li₄O₄ at 1.6 Å", "LiNbO₃ ends, before relaxing and in one cell of its face, in O, O at 0.7 Å, O at 1.0 Å, Li₂Nb₂ at 1.7 Å (the cut goes through a plane of O₃, and leaves it partly filled, with O)"], "other_endings": ["in the same DFT with LiNbO₃ ending in O₂, O at 0.3 Å, Li₂Nb₂ at 1.0 Å, O₂ at 1.8 Å, which ranks 0.04 J/m² behind: valence offset −0.93 eV, conduction offset −0.26 eV, dipole +1.28 eV and work of separation 1.55 J/m², with a bare ionisation energy of 8.31 eV for LiNbO₃ and O–Li nearest across (its joined cell's furthest atom, of Li, moved 0.85 Å)", "another pair of endings ties with the first, in this ranking or in the potential's alone, so its values could have come first"], "bonding": "shortest distance across 1.74 Å (O–Li, the film's atom first); contacts within 1.17 times their covalent radii and 0.7 Å of both atoms' shortest: O–Li 14.8 per nm² at 1.74–2.08 Å, Nb–O 4.9 per nm² at 2.19–2.20 Å, Li–O 2.5 per nm² at 2.22 Å", "structure": {"cell_A": [[5.37, 0.0, 0.0], [0.0, 7.562, 0.0], [0.0, 0.0, 50.4]], "symbols": "Li Li Li Li O O O O Li Li Li Li O O O O Li Li Li Li O O O O Li Li Li Li O O O O Li Li Li Li O O O O Li Li Li Li O O O O Li Li Li Li O O O O Li Li Li Li O O O O Li Li Li Li O O O O Li Li Li Li O O O O Li Li Li Li O O O O O O O Li Li Nb Nb O O O O O O Li Li Nb Nb O O O O O O Li Li Nb Nb O O O O O O Li Li Nb Nb O O O O O O Li Li Nb Nb O O O O O O Li Li Nb Nb O O O O O O Li Li Nb Nb O O O O O O Li Li Nb Nb O O O", "substrate_atoms": 88, "positions_from_the_learned_potential_A": [[5.37, 0.0, 6.92], [0.0, 3.78, 6.92], [3.24, 1.89, 6.71], [2.14, 5.67, 6.71], [3.8, 4.91, 6.76], [1.58, 2.65, 6.76], [1.58, 1.13, 6.76], [3.8, 6.43, 6.75], [2.68, 0.0, 8.23], [2.69, 3.78, 8.23], [0.82, 1.89, 8.3], [4.56, 5.67, 8.3], [1.01, 4.91, 8.2], [4.37, 2.65, 8.2], [4.36, 1.13, 8.2], [1.01, 6.43, 8.2], [5.37, 0.0, 9.86], [5.37, 3.78, 9.86], [3.54, 1.89, 9.8], [1.83, 5.67, 9.8], [3.62, 4.91, 9.82], [1.76, 2.66, 9.82], [1.76, 1.13, 9.82], [3.62, 6.44, 9.82], [2.69, 0.0, 11.35], [2.69, 3.78, 11.35], [0.9, 1.89, 11.35], [4.48, 5.67, 11.35], [0.9, 4.9, 11.35], [4.48, 2.66, 11.35], [4.48, 1.12, 11.35], [0.9, 6.44, 11.35], [5.37, 0.0, 12.9], [5.37, 3.78, 12.9], [3.58, 1.89, 12.9], [1.79, 5.67, 12.9], [3.58, 4.9, 12.9], [1.79, 2.66, 12.9], [1.79, 1.12, 12.9], [3.58, 6.44, 12.9], [2.69, 0.0, 14.45], [2.69, 3.78, 14.45], [0.9, 1.89, 14.45], [4.48, 5.67, 14.45], [0.9, 4.9, 14.45], [4.48, 2.66, 14.45], [4.48, 1.12, 14.45], [0.9, 6.44, 14.45], [5.37, 0.0, 16.0], [5.37, 3.78, 16.0], [3.58, 1.89, 16.0], [1.79, 5.67, 16.0], [3.58, 4.9, 16.0], [1.79, 2.66, 16.0], [1.79, 1.12, 16.0], [3.58, 6.44, 16.0], [2.69, 0.0, 17.55], [2.69, 3.78, 17.55], [0.9, 1.89, 17.55], [4.48, 5.67, 17.55], [0.9, 4.9, 17.55], [4.48, 2.66, 17.55], [4.48, 1.12, 17.55], [0.9, 6.44, 17.55], [0.01, 0.01, 19.1], [0.0, 3.78, 19.13], [3.55, 1.91, 19.11], [1.81, 5.66, 19.03], [3.59, 4.92, 19.07], [1.74, 2.67, 19.17], [1.75, 1.14, 19.19], [3.6, 6.44, 19.02], [2.75, 7.45, 20.5], [2.76, 3.91, 20.63], [0.78, 1.97, 20.78], [4.55, 5.7, 20.58], [0.93, 4.93, 20.62], [4.37, 2.66, 20.69], [4.39, 1.13, 20.68], [0.96, 6.45, 20.48], [5.16, 7.55, 22.31], [0.01, 4.44, 22.49], [3.42, 1.88, 22.21], [1.95, 5.84, 22.02], [3.59, 4.96, 22.12], [1.61, 2.45, 22.52], [1.68, 1.01, 22.87], [3.61, 6.47, 21.98], [1.54, 6.37, 43.69], [1.68, 1.9, 43.56], [3.59, 4.12, 43.32], [0.13, 4.26, 42.43], [0.47, 0.42, 42.81], [2.95, 5.88, 42.75], [3.16, 2.16, 42.66], [3.76, 0.24, 42.72], [5.12, 2.53, 41.69], [1.85, 5.15, 41.41], [4.5, 5.56, 41.16], [2.47, 2.36, 40.96], [0.9, 0.18, 40.75], [2.87, 0.54, 39.85], [3.02, 4.37, 40.03], [0.54, 2.21, 40.04], [0.56, 6.03, 40.06], [0.71, 3.96, 39.4], [2.44, 6.29, 39.09], [4.48, 1.49, 39.02], [1.8, 1.56, 38.48], [5.12, 6.27, 38.38], [3.47, 3.97, 38.12], [0.27, 4.31, 37.44], [0.27, 0.53, 37.48], [3.27, 6.01, 37.43], [3.27, 2.23, 37.48], [3.47, 0.19, 36.8], [5.11, 2.49, 36.54], [1.8, 5.32, 36.44], [4.48, 5.32, 35.91], [2.43, 2.49, 35.81], [0.78, 0.18, 35.55], [2.96, 0.53, 34.87], [2.96, 4.31, 34.91], [0.58, 2.23, 34.86], [0.58, 6.01, 34.91], [0.78, 3.97, 34.23], [2.42, 6.27, 33.97], [4.48, 1.54, 33.87], [1.8, 1.54, 33.34], [5.11, 6.27, 33.24], [3.47, 3.97, 32.98], [0.27, 4.31, 32.3], [0.27, 0.53, 32.34], [3.27, 6.01, 32.3], [3.27, 2.23, 32.34], [3.47, 0.19, 31.66], [5.11, 2.49, 31.4], [1.8, 5.32, 31.3], [4.48, 5.32, 30.77], [2.43, 2.49, 30.67], [0.78, 0.18, 30.42], [2.96, 0.53, 29.73], [2.96, 4.31, 29.77], [0.58, 2.23, 29.73], [0.58, 6.01, 29.78], [0.78, 3.97, 29.09], [2.42, 6.27, 28.87], [4.5, 1.55, 28.73], [1.84, 1.61, 28.19], [5.1, 6.26, 28.07], [3.57, 3.99, 27.75], [0.35, 3.96, 27.22], [0.38, 0.65, 27.2], [3.27, 5.99, 27.23], [3.34, 2.21, 27.12], [3.43, 0.16, 26.59], [5.13, 2.33, 26.23], [1.67, 5.25, 26.34], [4.05, 5.51, 25.34], [2.5, 2.41, 25.43], [0.9, 0.15, 25.36], [3.07, 0.56, 24.65], [2.83, 4.13, 24.59], [0.63, 2.03, 24.44], [0.46, 5.9, 24.96], [0.63, 3.95, 24.3], [4.48, 1.46, 23.62], [0.69, 6.18, 23.2]], "relaxed_positions_A": [[5.37, 0.0, 6.92], [0.0, 3.78, 6.92], [3.24, 1.89, 6.71], [2.14, 5.67, 6.71], [3.8, 4.91, 6.76], [1.58, 2.65, 6.76], [1.58, 1.13, 6.76], [3.8, 6.43, 6.75], [2.68, 0.0, 8.23], [2.69, 3.78, 8.23], [0.82, 1.89, 8.3], [4.56, 5.67, 8.3], [1.01, 4.91, 8.2], [4.37, 2.65, 8.2], [4.36, 1.13, 8.2], [1.01, 6.43, 8.2], [5.37, 0.0, 9.86], [5.37, 3.78, 9.86], [3.54, 1.89, 9.8], [1.83, 5.67, 9.8], [3.62, 4.91, 9.82], [1.76, 2.66, 9.82], [1.76, 1.13, 9.82], [3.62, 6.44, 9.82], [2.69, 0.0, 11.35], [2.69, 3.78, 11.35], [0.9, 1.89, 11.35], [4.48, 5.67, 11.35], [0.9, 4.9, 11.35], [4.48, 2.66, 11.35], [4.48, 1.12, 11.35], [0.9, 6.44, 11.35], [5.37, 0.0, 12.9], [5.37, 3.78, 12.9], [3.58, 1.89, 12.9], [1.79, 5.67, 12.9], [3.58, 4.9, 12.9], [1.79, 2.66, 12.9], [1.79, 1.12, 12.9], [3.58, 6.44, 12.9], [2.69, 0.0, 14.45], [2.69, 3.78, 14.45], [0.9, 1.89, 14.45], [4.48, 5.67, 14.45], [0.9, 4.9, 14.45], [4.48, 2.66, 14.45], [4.48, 1.12, 14.45], [0.9, 6.44, 14.45], [5.37, 0.0, 16.0], [5.37, 3.78, 16.0], [3.58, 1.89, 16.0], [1.79, 5.67, 16.0], [3.58, 4.9, 16.0], [1.79, 2.66, 16.0], [1.79, 1.12, 16.0], [3.58, 6.44, 16.0], [2.69, 0.0, 17.55], [2.69, 3.78, 17.55], [0.9, 1.89, 17.55], [4.48, 5.67, 17.55], [0.9, 4.9, 17.55], [4.48, 2.66, 17.55], [4.48, 1.12, 17.55], [0.9, 6.44, 17.55], [0.02, 0.01, 19.12], [0.01, 3.78, 19.13], [3.56, 1.9, 19.12], [1.82, 5.66, 19.04], [3.6, 4.9, 19.08], [1.74, 2.66, 19.2], [1.75, 1.14, 19.2], [3.61, 6.43, 19.04], [2.79, 7.46, 20.53], [2.77, 3.88, 20.63], [0.78, 1.96, 20.85], [4.57, 5.68, 20.59], [0.96, 4.92, 20.62], [4.36, 2.64, 20.73], [4.4, 1.11, 20.69], [0.98, 6.45, 20.52], [5.28, 7.47, 22.32], [0.09, 4.37, 22.46], [3.41, 1.84, 22.26], [2.03, 5.79, 21.97], [3.64, 4.91, 22.15], [1.56, 2.6, 22.6], [1.65, 1.12, 22.81], [3.69, 6.43, 22.04], [1.41, 6.47, 43.7], [1.55, 2.0, 43.58], [3.47, 4.22, 43.33], [0.01, 4.37, 42.44], [0.35, 0.52, 42.82], [2.82, 5.98, 42.76], [3.04, 2.27, 42.68], [3.64, 0.34, 42.74], [4.99, 2.64, 41.7], [1.72, 5.25, 41.42], [4.38, 5.67, 41.18], [2.34, 2.47, 40.97], [0.77, 0.29, 40.76], [2.75, 0.64, 39.86], [2.9, 4.47, 40.05], [0.42, 2.32, 40.06], [0.43, 6.13, 40.07], [0.58, 4.06, 39.41], [2.32, 6.39, 39.11], [4.35, 1.6, 39.04], [1.68, 1.67, 38.49], [5.0, 6.38, 38.39], [3.34, 4.07, 38.13], [0.15, 4.41, 37.45], [0.15, 0.63, 37.49], [3.14, 6.12, 37.45], [3.14, 2.34, 37.49], [3.34, 0.29, 36.81], [4.99, 2.59, 36.55], [1.67, 5.42, 36.45], [4.36, 5.42, 35.92], [2.3, 2.59, 35.82], [0.66, 0.29, 35.56], [2.84, 0.63, 34.88], [2.83, 4.42, 34.92], [0.46, 2.34, 34.88], [0.46, 6.12, 34.93], [0.66, 4.07, 34.24], [2.3, 6.37, 33.98], [4.36, 1.64, 33.88], [1.68, 1.64, 33.35], [4.99, 6.38, 33.25], [3.34, 4.07, 33.0], [0.15, 4.41, 32.31], [0.15, 0.63, 32.35], [3.14, 6.12, 32.31], [3.14, 2.34, 32.36], [3.34, 0.29, 31.67], [4.99, 2.59, 31.42], [1.67, 5.42, 31.31], [4.36, 5.42, 30.79], [2.3, 2.59, 30.68], [0.66, 0.29, 30.43], [2.84, 0.63, 29.74], [2.83, 4.42, 29.79], [0.46, 2.34, 29.74], [0.46, 6.12, 29.79], [0.66, 4.07, 29.1], [2.28, 6.32, 28.85], [4.36, 1.68, 28.77], [1.72, 1.76, 28.19], [4.95, 6.39, 28.1], [3.55, 4.09, 27.63], [0.28, 3.9, 27.23], [0.31, 0.66, 27.23], [3.15, 6.01, 27.22], [3.22, 2.23, 27.05], [3.24, 0.25, 26.66], [5.04, 2.26, 26.27], [1.51, 5.24, 26.36], [3.87, 5.85, 25.24], [2.38, 2.55, 25.39], [0.85, 0.15, 25.36], [3.07, 0.24, 24.6], [3.42, 4.18, 24.24], [0.53, 2.06, 24.45], [0.38, 5.92, 24.97], [0.01, 3.9, 24.34], [4.45, 1.28, 23.65], [0.89, 6.06, 23.25]], "largest_force_eV_per_A": 0.025}, "notes_on_the_results": {"warnings": ["In the slab of LiNbO₃, the elements' potentials have shifted from the bulk's by amounts that differ by 0.25 eV, and their mean places its edges.", "LiNbO₃'s bare levels, and so the dipole, are those of its partly filled plane, and may be far from a real surface's. So may the line-up, where the crystals hardly bond.", "The joined cell has rearranged, moving an atom of O in LiNbO₃ by 1.3 Å, and another search could end elsewhere."]}, "run_times": ["structure search with the learned potential PET-MAD and D3 (168 atoms): 677 s on 16 vCPUs (AMD EPYC).", "r²SCAN+rVV10 potentials and edges of a bulk crystal in our DFT code, 2 runs (8 to 10 atoms): 4 to 6 s each on 16 vCPUs (AMD EPYC).", "HSE06 band edges of a bulk crystal in our DFT code, 2 runs (8 to 10 atoms): 3 to 9 s each on 16 vCPUs (AMD EPYC).", "r²SCAN+rVV10 relaxation of a slab in our DFT code, 5 runs (80 to 168 atoms): 40 to 425 s each on 16 vCPUs (AMD EPYC, Intel Xeon).", "r²SCAN+rVV10 single point of a slab in our DFT code, 5 runs (80 to 168 atoms): 27 to 216 s each on 16 vCPUs (AMD EPYC, Intel Xeon)."]}